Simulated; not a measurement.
{"title": "Cl dissolved in Nb, between its sites and at its vacancies", "series": ["Cl in elemental metals, at vacancies", "Cl in elemental metals, between the sites", "Light impurities in Nb, at vacancies", "Light impurities in Nb, between the sites"], "method": "Plane-wave PAW DFT in VASP 6.6.1, in a neutral periodic cell of the ideal crystal, of fixed size, with no spin–orbit coupling. The supercells have no spin, though PBEsol tested the guest's main structures for a moment. The learned potentials PET-OMat-S 1.0 and PET-MAD-S 1.6 proposed structures and shaped the optimiser's steps, and give none of the values. r²SCAN relaxed them with quicker settings: a coarse 2×2×2 k-mesh, a smearing of 0.2 eV, a cutoff of 400 eV, and softer PAW datasets, some with fewer semicore shells. Those also gave the guest's force constants, by central differences with the host held still. Its final energies are single points at 500 eV, with the recommended or harder datasets, on a 4×4×4 mesh in the coarse mesh's density (Harris's energy), extrapolated from a smearing of 0.1 eV to none. For those each structure was given any symmetry that it had within 0.1 Å, and stretched to those datasets' lattice, which was relaxed at 800 eV. r²SCAN+rVV10, PBEsol and RPBE gave single points at those structures on the coarse mesh, stretched to each one's own lattice (for r²SCAN+rVV10 only to first order, by the pressure), and take r²SCAN's correction for the mesh and its force constants. Each relaxed its own gases and elements.", "search": "Each potential relaxed the guest from starts all over the crystal and within 2.8 Å of each vacancy, and shook the lowest forms. r²SCAN screened the unlike low ones by single points, and relaxed the likeliest. A lower form can be missed, and the guest meets no other defect or guest. Twenty random cases were searched again, harder and from another seed but with the same potentials. They gave no lower interstitial, and one trap that was 0.04 eV lower. ", "definitions": "A solution energy is that of putting one guest atom in the crystal, in the lowest form found, and is positive where that costs energy. It's static unless it has the zero-point energies, of the guest and the gas alone. At a vacancy the guest may take the empty site or lie beside it, and the removed atom joins the host. A binding energy is that gained when an interstitial guest meets a vacancy that is already there. A solubility is the guests per host atom in equilibrium with 1 bar of each named gas, for an ideal gas and guests that don't meet. Above about −2 it only says how far the guest's activity must fall for the solution to be dilute, and any compound that the guest forms with the host would cap it. Values at a temperature count the guest's own harmonic vibrations and its equivalent places, but not the host's vibrations, expansion, melting or changes of phase, which can be worth a decade or two. A relaxation volume is the defect's swelling of the crystal at a fixed shape: the rise in the cell's pressure times its volume, over the bulk modulus for an even scaling of the perfect crystal. A free crystal's can differ much where the crystal is anisotropic or its atoms shift under pressure, and a small one even in sign. The strain energy is roughly what the even swelling would release, and hasn't been taken off.", "known_errors": "We found no sound measurement for this sort of guest and host, so these values are unchecked. In tests, a still finer mesh moved solution and binding energies by up to 0.07 eV (6%) in eight cases, harder datasets at 600 eV by up to 0.04 eV (1%) in six, and a self-consistent density moved five solution energies by up to 0.03 eV (1%). Seventeen metals' vacancies were within 3% of a second program's. The fine mesh's own correction can be 0.6 eV (20 to 60%), so the other methods, which borrow it, aren't wholly independent. The cell's size wasn't tested. Relaxation volumes come from the coarse mesh, and were up to 12% off for five interstitials, and probably about 20% for copper's vacancy, though one doubtful test gave 50%.", "host": {"name": "Nb", "structure": "body-centred cubic", "space_group": "Im-3m (229)", "r²SCAN lattice constants, Å": [3.302, 3.302, 3.302], "r²SCAN bulk modulus, under a uniform stretch with no relaxation, GPa": 174, "supercell": "108 sites, about 14 Å or more from their images"}, "forms": {"as an interstitial": {"solution energy, eV": {"from Cl₂ gas": {"static": {"r²SCAN": 0.65, "r²SCAN+rVV10": 0.52, "PBEsol": 0.83, "RPBE": 1.41}, "with zero-point energies": {"r²SCAN": 0.7, "r²SCAN+rVV10": 0.57, "PBEsol": 0.88, "RPBE": 1.46}}, "from HCl, leaving H₂": {"static": {"r²SCAN": 1.62, "r²SCAN+rVV10": 1.49, "PBEsol": 1.77, "RPBE": 2.32}, "with zero-point energies": {"r²SCAN": 1.64, "r²SCAN+rVV10": 1.5, "PBEsol": 1.79, "RPBE": 2.34}}}, "agreement": "r²SCAN, r²SCAN+rVV10, PBEsol and RPBE put the static solution energy from Cl₂ gas from 0.52 to 1.41 eV, a spread of 137% of r²SCAN's value.", "log₁₀ of the solubility in this form": {"under Cl₂": {"100 °C": {"r²SCAN": -13.8, "r²SCAN+rVV10": -12.0, "PBEsol": -16.2, "RPBE": -24.1}, "400 °C": {"r²SCAN": -9.6, "r²SCAN+rVV10": -8.6, "PBEsol": -11.0, "RPBE": -15.4}, "800 °C": {"r²SCAN": -7.6, "r²SCAN+rVV10": -7.0, "PBEsol": -8.5, "RPBE": -11.2}}, "under HCl and H₂": {"100 °C": {"r²SCAN": -27.1, "r²SCAN+rVV10": -25.2, "PBEsol": -29.0, "RPBE": -36.5}, "400 °C": {"r²SCAN": -17.2, "r²SCAN+rVV10": -16.2, "PBEsol": -18.3, "RPBE": -22.4}, "800 °C": {"r²SCAN": -12.5, "r²SCAN+rVV10": -11.9, "PBEsol": -13.2, "RPBE": -15.8}}}, "r²SCAN's lowest form": {"form": "The guest lies 1.66 Å from the nearest site, which is one of Nb.", "guest's nearest atoms' distances, Å": {"Nb": [2.28, 2.28, 2.43, 2.43, 2.43, 2.43]}, "guest's Bader charge, e": -1.22, "guest's Bader volume, Å³": 14.8, "quanta of the guest's vibrations, meV": [38, 38, 58], "relaxation volume, Å³": 20.5, "strain energy of the fixed cell, eV": 0.12, "atoms around the guest (x y z from it, Å)": "Nb -2.28 0.00 0.00; Nb 2.28 0.00 0.00; Nb 0.00 -1.72 -1.72; Nb 0.00 1.72 -1.72; Nb 0.00 -1.72 1.72; Nb 0.00 1.72 1.72; Nb 1.69 0.00 -3.33; Nb 1.69 -3.33 0.00"}}, "at a vacancy": {"lone vacancy's formation energy, eV": {"r²SCAN": 2.85, "r²SCAN+rVV10": 2.96, "PBEsol": 2.91, "RPBE": 2.66}, "solution energy, with the making of the vacancy, eV": {"from Cl₂ gas": {"static": {"r²SCAN": 0.9, "r²SCAN+rVV10": 0.78, "PBEsol": 0.89, "RPBE": 1.42}, "with zero-point energies": {"r²SCAN": 0.92, "r²SCAN+rVV10": 0.8, "PBEsol": 0.91, "RPBE": 1.43}}, "from HCl, leaving H₂": {"static": {"r²SCAN": 1.88, "r²SCAN+rVV10": 1.75, "PBEsol": 1.83, "RPBE": 2.32}, "with zero-point energies": {"r²SCAN": 1.87, "r²SCAN+rVV10": 1.73, "PBEsol": 1.82, "RPBE": 2.31}}}, "binding energy, eV": {"static": {"r²SCAN": 2.59, "r²SCAN+rVV10": 2.7, "PBEsol": 2.84, "RPBE": 2.66}, "with zero-point energies": {"r²SCAN": 2.62, "r²SCAN+rVV10": 2.73, "PBEsol": 2.87, "RPBE": 2.69}}, "agreement": "r²SCAN, r²SCAN+rVV10, PBEsol and RPBE put the static binding energy from 2.59 to 2.84 eV, a spread of 10% of r²SCAN's value.", "log₁₀ of the vacancies per host atom that would trap half of the guests": {"100 °C": {"r²SCAN": -36.2, "r²SCAN+rVV10": -37.6, "PBEsol": -39.6, "RPBE": -37.1}, "400 °C": {"r²SCAN": -20.5, "r²SCAN+rVV10": -21.3, "PBEsol": -22.4, "RPBE": -21.0}, "800 °C": {"r²SCAN": -13.3, "r²SCAN+rVV10": -13.8, "PBEsol": -14.5, "RPBE": -13.6}}, "log₁₀ of the solubility in this form, with vacancies in equilibrium": {"under Cl₂": {"100 °C": {"r²SCAN": -16.0, "r²SCAN+rVV10": -14.3, "PBEsol": -15.9, "RPBE": -23.0}, "400 °C": {"r²SCAN": -10.4, "r²SCAN+rVV10": -9.5, "PBEsol": -10.3, "RPBE": -14.3}, "800 °C": {"r²SCAN": -7.7, "r²SCAN+rVV10": -7.1, "PBEsol": -7.7, "RPBE": -10.2}}, "under HCl and H₂": {"100 °C": {"r²SCAN": -29.3, "r²SCAN+rVV10": -27.5, "PBEsol": -28.7, "RPBE": -35.4}, "400 °C": {"r²SCAN": -18.0, "r²SCAN+rVV10": -17.0, "PBEsol": -17.6, "RPBE": -21.3}, "800 °C": {"r²SCAN": -12.6, "r²SCAN+rVV10": -12.0, "PBEsol": -12.4, "RPBE": -14.7}}}, "in r²SCAN": {"form": "The guest lies 0.82 Å from the nearest site, which is one of Nb. Site with no atom of its own within 0.7 Å: Nb (0.8 Å from the guest).", "guest's nearest atoms' distances, Å": {"Nb": [2.56, 2.56, 2.56, 2.56, 2.62]}, "guest's Bader charge, e": -0.95, "guest's Bader volume, Å³": 17.7, "quanta of the guest's vibrations, meV": [22, 25, 25], "relaxation volume, Å³": 2.2, "strain energy of the fixed cell, eV": 0.0, "atoms around the guest (x y z from it, Å)": "Nb 1.70 -1.70 0.86; Nb -1.70 1.70 0.86; Nb 1.70 1.70 0.86; Nb -1.70 -1.70 0.86; Nb 0.00 0.00 2.62; Nb 1.65 1.65 -2.50; Nb -1.65 -1.65 -2.50; Nb 1.65 -1.65 -2.50; Nb -1.65 1.65 -2.50; Nb 3.38 0.00 -0.83; Nb 0.00 3.38 -0.83; Nb 0.00 -3.38 -0.83; Nb -3.38 0.00 -0.83"}}}, "run_times": ["a perfect crystal, relaxed in r²SCAN in VASP, 3 runs (1 atoms): 56 to 108 s each on 32 vCPUs (AMD EPYC).", "a perfect crystal, relaxed in PBEsol in VASP, 2 runs (1 atoms): 35 to 43 s each on 32 vCPUs (AMD EPYC, Intel Xeon).", "a perfect crystal, relaxed in RPBE in VASP, 2 runs (1 atoms): 41 to 53 s each on 32 vCPUs (AMD EPYC).", "a perfect crystal, relaxed in r²SCAN+rVV10 in VASP, 2 runs (1 atoms): 99 to 102 s each on 32 vCPUs (AMD EPYC).", "a reference gas, relaxed in r²SCAN in VASP, with its vibrations, 3 runs (2 atoms): 197 to 272 s each on 16 vCPUs (AMD EPYC).", "a reference gas, relaxed in PBEsol in VASP, with its vibrations, 3 runs (2 atoms): 118 to 195 s each on 16 vCPUs (AMD EPYC).", "a reference gas, relaxed in RPBE in VASP, with its vibrations, 3 runs (2 atoms): 90 to 118 s each on 16 vCPUs (AMD EPYC).", "a reference gas, relaxed in r²SCAN+rVV10 in VASP, with its vibrations, 3 runs (2 atoms): 550 to 918 s each on 16 vCPUs (AMD EPYC).", "single points in r²SCAN and r²SCAN+rVV10 in VASP, with Bader charges by critic2, and r²SCAN's levels on the fine mesh, 5 runs (107 to 109 atoms): 6,030 to 13,766 s each on 32 vCPUs (AMD EPYC, Intel Xeon).", "a PBEsol single point in VASP, on the coarse mesh, 5 runs (107 to 109 atoms): 1,956 to 2,354 s each on 16 vCPUs (AMD EPYC, Intel Xeon).", "a RPBE single point in VASP, on the coarse mesh, 5 runs (107 to 109 atoms): 2,302 to 2,726 s each on 16 vCPUs (AMD EPYC, Intel Xeon).", "a search for forms and paths with the learned potential PET-OMat-S 1.0, which only proposes structures (109 atoms): 231 s on 8 vCPUs (Intel Xeon).", "a search for forms and paths with the learned potential PET-MAD-S 1.6, which only proposes structures (109 atoms): 280 s on 8 vCPUs (Intel Xeon).", "the choice of the next runs, with any further paths from the learned potential PET-OMat-S 1.0, 3 runs: 1 to 2 s each on 4 vCPUs (AMD EPYC, Intel Xeon).", "a r²SCAN single point in VASP, to screen a proposed structure, 2 runs (109 atoms): 1,701 to 4,964 s each on 16 vCPUs (AMD EPYC, Intel Xeon).", "a r²SCAN relaxation in VASP, with the guest's force constants, 2 runs (108 to 109 atoms): 6,997 to 7,304 s each on 32 vCPUs (AMD EPYC).", "a r²SCAN search for a saddle in VASP, with the guest's force constants and a descent to its ends (109 atoms): 8,565 s on 32 vCPUs (AMD EPYC).", "PBEsol single points in VASP, with and without spin, 3 runs (108 to 109 atoms): 4,256 to 6,958 s each on 16 vCPUs (AMD EPYC, Intel Xeon).", "a search for single sites' forms with the learned potential PET-MAD-S 1.6, which only proposes structures (107 atoms): 222 s on 4 vCPUs (AMD EPYC).", "a search for single sites' forms with the learned potential PET-OMat-S 1.0, which only proposes structures (107 atoms): 150 s on 4 vCPUs (AMD EPYC).", "a r²SCAN relaxation in VASP (107 atoms): 2,747 s on 32 vCPUs (Intel Xeon).", "a search for the guest's forms at a vacancy with the learned potential PET-OMat-S 1.0, which only proposes structures (108 atoms): 120 s on 8 vCPUs (Intel Xeon).", "a search for the guest's forms at a vacancy with the learned potential PET-MAD-S 1.6, which only proposes structures (108 atoms): 169 s on 8 vCPUs (Intel Xeon)."]}